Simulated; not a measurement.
{"film": "amorphous Ga–Zn oxide (Ga:Zn = 5:1)", "defect": "one F in place of an O", "method": "Plane-wave PAW DFT in our DFT code, at the one k-point (¼, ¼, ¼) and at the film's own fixed lattice. r²SCAN found the structures, with the middle of a smooth cutoff at 330 eV in the searches and then at 540 eV. HSE06, DD-PBE0 and HISS are single points at those structures, at 510 eV. DD-PBE0 has 1/ε∞ = 0.309 of exact exchange, by the film's calculated ε∞, and HISS is a double range-separated hybrid. An even number of electrons was relaxed without spin, and then tested for a lower magnetic state in r²SCAN, but not in the hybrids. \"HSE06, relaxed\" is no single point, but has each structure converged again in HSE06. At each charge DFT relaxed starting structures about the site. Where a first round of those gave a form of the wanted sort, with an even number of electrons, a learned potential proposed more. The lowest form of that sort was taken, which needn't be the lowest in the cell. Where hops were searched, it then settled, step by step, into any lower minimum that it reaches with its charge kept, either over less than 0.2 eV or, if that minimum is no hop away, by a way no higher than its lowest hop. The film wasn't annealed about it. At +1 it's the ion F⁻ at the chosen O's site, or within 2.5 Å of it. At −1, r²SCAN searched for a form that traps two further electrons on metals, of which one lies within 4.2 Å of that site or of the ion. Where there is none, or the level (+1/−1) lies over the conduction edge, it's a shallow donor as far as this search shows, and any such trap is at most metastable. Its starts had the ion at or beside its site, so that form and level are for an ion that has had no time to diffuse away. Parting into a neutral vacancy and a distant ion is often lower, and is estimated apart, where both were calculated. That adds the vacancy's formation energy to that of the added ion that is its cell's lowest in r²SCAN, with no interaction or barrier. Charge 0 wasn't searched, since all three traps of one electron that we tested gave it to the band in a larger cell. A hop moves the defect by over 1.5 Å, or changes which anions are bonded to each other. It keeps its charge all the way, and in r²SCAN has a barrier back of at least 0.15 eV. Ways on which the charge leaves for a band weren't aimed at, and don't count. A move of under 2.5 Å counts only if the ion both loses a metal and gains one. Changing places with an O was hardly searched. A hop may only cross the void that it's in, and leaving that can take several times as much, so the lowest doesn't show how mobile it is. Its hops were aimed at places between the film's atoms. Most leave its own site vacant, though an O may move in. Those by way of a second vacancy, which may be far lower, weren't searched. A hop's barrier is r²SCAN's highest saddle over the start, with no zero-point energy or correction for images. Where it has several, those within 0.1 eV of that one were tested too, and some lower ones, as where its prefactor is large. Its rate adds the waiting time over any of them that lengthens the wait by a quarter or more in some method. An untested one may still be the slowest. A rate is along that one way, and counts no time in any minimum but the start. A hop's end may fall further. A single hop may be undone, so these aren't the activation energies of diffusion. Rates are from harmonic transition-state theory with quantum modes and no thermal expansion, times Skodje and Truhlar's tunnelling factor for a parabolic barrier. A prefactor is one saddle's rate divided by exp(−barrier/kT), so it includes the zero-point energy, which the barrier leaves out. Every method's rate has r²SCAN's prefactor, in which any other mode within 15 cm⁻¹ of zero counts as 15. A hop is a site's lowest of its sort in r²SCAN, even where the defect would sooner ionise. A site has no value where none of that sort was converged, and may have none where its search suggests a lower one, so those that have one needn't be typical. Nor has it one in a method in which the hop is shallow, with a filled level at its start or a counted saddle over the conduction edge or within 0.3 eV of it. Of a site's hops that end with the same sort of bonds among anions, only the lowest counts, and none does where a lower way was left unjoined. Two sites that lead to one form and hop count once. Each quantity is over the sites that have it in all the methods shown, if there are at least four, and a method that lacks over a fifth of its sites isn't shown. Any groups are by the metals about the defect's anion at the start.", "film's_making": "The film is modelled by 8 cubic, periodic and stoichiometric cells of 174 atoms, with no surface and no hydrogen of their own. A learned potential cooled each from a melt, at 10 K/ps from 1,900 to 700 K, at no pressure. r²SCAN relaxed the cells to zero pressure, though a cube keeps a shear stress of about 1 GPa, and aged them: it put a vacancy (neutral, and +2) or a proton at each O, or a hydride beside each metal atom, relaxed, undid that and relaxed again, and kept any form that was over 0.04 eV lower with no O–O or metal–metal bond. A wider search can still find lower ones. A sputtered or ALD film isn't made so, and its structure may differ.", "known_errors": {"hops": "At 14 sites of seven such defects in two compositions, r²SCAN's search was repeated with about twice the starts and paths. Two, of F and Cl in an O's place, found lower starts and hadn't ended. Of the others' 14 lowest barriers, eight stayed within 0.05 eV, and six fell, by 3 to 23%, so a lower hop is often missed. Converged again in cells four times as large, in r²SCAN at the lower cutoff, 13 barriers moved by 0.06 eV (root mean square; 4% of their mean), and one of them by about 20%. Another, which moves 26 atoms, didn't converge there. At the same structures, 94 r²SCAN barriers, none of them O₂'s, differed in VASP by 0.05 eV (root mean square; 4% of their mean), and the oxide ion's by 9%. Against the RPA at the same structures, 131 barriers of F, Cl, N₂ and the oxide ion differed by 8% in r²SCAN, 4% in HSE06, 5% in DD-PBE0 and 14% in HISS (root mean squares, over their mean of 1.3 eV). These defects' prefactors weren't tested, and nor was the harmonic approximation."}, "lab_check": {"hops": "We know of no measured barrier or rate that is surely this defect's, so these values are unchecked."}, "density_g/cm³": 5.2, "sites": "16 in 8 cells, each an O that was chosen at random, apart from its cell's others", "of_which_are_in_a_lower_form_of_their_cell,_to_which_the_defect_led,_and_needn't_be_typical": 1, "sites_at_which_a_hop_was_found,_by_charge": {"+1": 16}, "the barrier of the lowest hop found at charge +1 (F moves to another place), in eV": {"sites": 14, "mean": {"r²SCAN": 1.26, "HSE06": 1.29, "DD-PBE0": 1.31, "HISS": 1.34, "HSE06, relaxed": 1.29}, "standard_deviation": {"r²SCAN": 0.57, "HSE06": 0.58, "DD-PBE0": 0.6, "HISS": 0.65, "HSE06, relaxed": 0.58}, "least": {"r²SCAN": 0.23, "HSE06": 0.27, "DD-PBE0": 0.3, "HISS": 0.35, "HSE06, relaxed": 0.26}, "most": {"r²SCAN": 2.27, "HSE06": 2.3, "DD-PBE0": 2.34, "HISS": 2.4, "HSE06, relaxed": 2.31}, "HSE06's_mean_by_the_metals": {"Ga2": "1.26 at 7 sites", "Ga3": "1.33 at 3 sites"}}, "log10 of the rate per second of the lowest hop found at charge +1 (F moves to another place), at 100 °C": {"sites": 14, "mean": {"r²SCAN": -3.8, "HSE06": -4.1, "DD-PBE0": -4.4, "HISS": -4.9, "HSE06, relaxed": -4.1}, "standard_deviation": {"r²SCAN": 7.8, "HSE06": 8.0, "DD-PBE0": 8.2, "HISS": 8.8, "HSE06, relaxed": 8.0}}, "log10 of the rate per second of the lowest hop found at charge +1 (F moves to another place), at 250 °C": {"sites": 14, "mean": {"r²SCAN": 1.1, "HSE06": 0.9, "DD-PBE0": 0.7, "HISS": 0.3, "HSE06, relaxed": 0.8}, "standard_deviation": {"r²SCAN": 5.6, "HSE06": 5.7, "DD-PBE0": 5.9, "HISS": 6.3, "HSE06, relaxed": 5.7}}, "log10 of the rate per second of the lowest hop found at charge +1 (F moves to another place), at 400 °C": {"sites": 14, "mean": {"r²SCAN": 3.8, "HSE06": 3.6, "DD-PBE0": 3.5, "HISS": 3.2, "HSE06, relaxed": 3.6}, "standard_deviation": {"r²SCAN": 4.4, "HSE06": 4.5, "DD-PBE0": 4.6, "HISS": 5.0, "HSE06, relaxed": 4.5}}}